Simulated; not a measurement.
{"formula": "CsPoF6", "space_group": "R-3m", "property": "band gap", "method": {"name": "HSE06, without phonons or spin–orbit coupling, but for the values that name the coupling", "program": "dft", "known_error": "We have no test on such magnets, and in our tests on 44 magnetic insulators of 3d metals HSE06 missed the measured gap by 0.7 eV on average."}, "notes": ["Whether the gap is direct is judged in the zone of the magnetic cell, which is 4 times as large as the crystal's primitive cell and folds its bands.", "That is with the moments along c, and is only an estimate, since a magnet's band edges may be other states in the two methods.", "The remaining notes are on the crystal's structure and ground state.", "Nearly all the compounds of Po from which the hull is built are copies of like elements' compounds, so a missing competing phase is likelier than usual.", "r²SCAN can choose the wrong magnetic order, or give one to a crystal that really has none."], "caution": "The crystal's structure or ground state is in some doubt; see the notes after the results.", "structure": {"cell": {"a": 8.229, "c": 8.28}, "sites": [["Cs", "3a", 0, 0, 0], ["Po", "3b", 0, 0, 0.5], ["F", "18h", 0.1154, 0.8846, 0.6482]], "relaxed_in": "r²SCAN", "starting_structure": "a guess, made by putting other elements into another crystal's structure, with its cell estimated from like compounds, by learned potentials and a fit to DFT's volumes"}, "values": {"band_gap_eV": 1.61, "gap_type": "indirect, but nearly direct", "least_direct_gap_eV": 1.62, "band_gap_with_spin_orbit_eV": 1.61, "sizes_of_the_largest_moments_within_atomic_spheres_μB": {"F": 0.14, "Po": 0.11}}, "ground_state": {"method": "r²SCAN", "program": "dft", "energy_above_hull_meV_per_atom": 0, "band_gap_eV": 0.66, "band_gap_with_spin_orbit_eV": 0.66, "magnetic_order": "antiferromagnetic"}, "notes_on_the_results": {"notes": ["Spin–orbit coupling doesn't change the gap in r²SCAN on this structure, and so is taken not to change HSE06's.", "The coupling changes the ground state's gap by at most a third, and on average narrows its direct gaps by under a third of the least one, so the bands are taken not to be inverted by it.", "The remaining notes are on the crystal's structure and ground state.", "Each spin is spread over several atoms or lies between them. The spin density's absolute value adds up to 1.12 μB per formula unit, and the moments within atomic spheres, without their signs, to 0.92. The state that counts as parallel spins has a net moment of 1.00 μB per formula unit.", "The ground state's band edges weren't searched for again with spin–orbit coupling, so its gap with that may be too wide."]}, "run_times": {"this_property": ["HSE06 single point with band energies (32 atoms, 16 k-points, bands at 2 k-points, spin-polarised): 14 min on 32 vCPUs (Intel Xeon)."]}}